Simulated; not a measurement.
{"formula": "AuGeBi", "space_group": "C2", "property": "Bader charges", "method": {"name": "r²SCAN+rVV10, with Bader's analysis of the density", "program": "our DFT code", "known_error": "In our tests on over 100 crystals, our DFT code's and VASP's mean charges of an element differed by 0.01 e in the median, and by about 0.3 e at most, in perchlorates, where our DFT code's match a calculation with all the electrons."}, "notes": ["A Bader charge is not an oxidation state: in a salt it's usually smaller, and in an alloy it also counts how the atoms share the space.", "Our own script averages the atoms' charges, and gives any maximum of the density on a bond between two like atoms of a non-metal or metalloid to those atoms.", "Electrons between the atoms, as in an electride, count as an atom's unless the density has a maximum there.", "The values leave out spin–orbit coupling."], "structure": {"cell": {"a": 7.473, "b": 6.778, "c": 6.787, "beta": 116.32}, "sites": [["Au", "4c", 0.244, 0, 0.2762], ["Ge", "4c", 0.1843, 0.8408, 0.5725], ["Bi", "4c", 0.2246, 0.6224, 0.1031]], "relaxed_in": "r²SCAN+rVV10", "starting_structure": "a guess, made by putting other elements into another crystal's structure, and relaxing or resizing it with learned potentials"}, "values": {"mean_charges_e": {"Au": -0.53, "Ge": 0.27, "Bi": 0.26}, "mean_basin_volumes_Å3": {"Au": 26.9, "Ge": 20.4, "Bi": 29.8}}, "ground_state": {"method": "r²SCAN+rVV10", "program": "our DFT code", "energy_above_hull_meV_per_atom": 87, "magnetic_order": "none"}, "run_times": {"this_property": ["Our DFT code, r²SCAN+rVV10 single point with Bader charges (6 atoms, 576 k-points): 22 s on 16 vCPUs (Intel Xeon)."]}}